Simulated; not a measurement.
{"material": "Immm K₂PtS₂(011) on P4mm BaTiO₃(100)", "family": "junctions of semiconductors and insulators", "design": {"substrate": "BaTiO3", "film": "K2PtS2", "fit": 1}, "method": "One abrupt interface between two stoichiometric slabs in vacuum, at 0 K, with the film strained to the substrate. Indices are on the axes of each space group's standard setting. Each crystal was relaxed beforehand in r²SCAN+rVV10 in VASP. The learned potential PET-MAD ranked its faces and endings, and with D3 chose the arrangement, and but for magnetic metals and some other magnets set the film's thinning and inner displacements and each slab's far face, which DFT holds as they are. r²SCAN+rVV10 in our DFT code (PAW, 480 eV, dipole correction) relaxed up to 6 Å on each side of the interface, and the same atoms of each slab alone, for up to three pairs of endings. The values are those of the pair with the highest work of separation less the cost of its two cuts, which is the potential's less what the bare slabs gain in DFT. Band edges are those of the unstrained bulk crystals in HSE06, plus any spin–orbit shift from r²SCAN in VASP, lined up by the atoms' potentials in each slab's middle, and followed to the interface along any field there.", "check_against_measurements": {"summary": "The valence offsets were compared with published measurements on 103 pairs, whatever face was measured, and the conduction offsets on 40, many of them derived from measured gaps. They were 0.91 and 0.93 eV off (root mean square). Half of the valence offsets were within 0.38 eV, but 19 missed by over 1 eV, and the worst by 3.9 eV. Sorted afterwards, those with a face that is said to be made neutral by a partly filled plane, or with a warning of a field, did no better than predicting no change, and those with a gap of over 6 eV were about 1.2 eV off. The work and the dipole are unchecked. About a fifth of the library was added after this comparison: most of its magnets, ordered alloys and semimetals, every crystal of over 24 atoms, and those with Pr, Nd or a noble gas.", "properties": {"valence offset": {"bar": "missed, with a mean error in a change of 0.92 eV, against a bar of 0.35 and 1.76 for predicting no change", "least_change_taken_as_resolved": "0.95 eV"}, "conduction offset": {"bar": "missed, with a mean error in a change of 0.70 eV, against a bar of 0.35 and 1.42 for predicting no change", "least_change_taken_as_resolved": "0.95 eV"}}}, "known_limit": "Our DFT code often warns that a k-mesh, which is shifted off Γ, lacks the crystal's symmetry. For 107 bulk crystals with that warning, the HSE06 gaps were within 0.1 eV of VASP's. Its effect on the slabs is untested.", "warnings": ["Nothing tests how far the two crystals would react in time, or whether this interface could be grown. Other faces, endings or oxygen contents can give very different values."], "substrate": {"formula": "BaTiO3", "space_group": "P4mm", "lattice_lengths_A": [3.976, 3.976, 4.038], "face": "(100)", "cells_in_the_ending": 1, "outer_planes_before_relaxing": "TiO₂, BaO at 2.0 Å", "on_the_relaxed_bare_face": "each element's outermost atom lies at a depth of 0.0 Å for O, 0.1 Å for Ti and 1.9 Å for Ba", "hse06_gap_eV": 3.28, "r2scan_rvv10_gap_without_spin_orbit_coupling_eV": 2.21, "spin_orbit_coupling_included": true, "bare_ionisation_energy_eV": 7.44, "bare_electron_affinity_eV": 4.16}, "film": {"formula": "K2PtS2", "space_group": "Immm", "lattice_lengths_A": [3.61, 7.057, 9.307], "face": "(011)", "cells_in_the_ending": 1, "outer_planes_before_relaxing": "K, S at 0.5 Å, Pt at 1.7 Å, S at 3.0 Å", "on_the_relaxed_bare_face": "each element's outermost atom lies at a depth of 0.0 Å for K, 0.4 Å for S and 1.6 Å for Pt", "note": "The lattice lengths are the unstrained crystal's, and the bare levels the strained film's.", "hse06_gap_eV": 2.4, "r2scan_rvv10_gap_without_spin_orbit_coupling_eV": 1.49, "spin_orbit_coupling_included": true, "bare_ionisation_energy_eV": 3.65, "bare_electron_affinity_eV": 1.24}, "fit": "3 cells of K₂PtS₂(011) on 4 of BaTiO₃(100), with [3-11] along [010], in 64.2 Å² and 160 atoms; the film is strained by +4.7% and −3.0% in the plane and −0.3% along its normal", "values": {"valence_offset_eV": 2.44, "conduction_offset_eV": 1.56, "work_of_separation_J_per_m2": 0.55, "shortest_distance_across_A": 2.73, "interface_dipole_eV": -1.36, "alignment": "staggered (type II), with the lower conduction edge in BaTiO₃ and the higher valence edge in K₂PtS₂"}, "standard_errors": {}, "definitions": {"valence_offset_eV": "The film's valence edge less the substrate's.", "conduction_offset_eV": "The film's conduction edge less the substrate's.", "work_of_separation_J_per_m2": "The energy to part the interface into two relaxed slabs, with the film still strained.", "shortest_distance_across_A": "The shortest distance between an atom of the substrate and one of the film.", "interface_dipole_eV": "How far joining raises the film's levels against the substrate's, from where a common vacuum level puts them."}, "search": ["the learned potential PET-MAD, with D3's dispersion, relaxed 32 placings of 2 pairs of endings, and has a work of separation of 0.66 J/m² for this one", "BaTiO₃ ends, before relaxing and in one cell of its face, in TiO₂, BaO at 2.0 Å", "K₂PtS₂ ends, before relaxing and in one cell of its face, in K, S at 0.5 Å, Pt at 1.7 Å, S at 3.0 Å"], "other_endings": ["in the same DFT with BaTiO₃ ending in BaO, TiO₂ at 2.0 Å, which ranks 0.18 J/m² behind: valence offset +0.37 eV, conduction offset −0.51 eV, dipole +0.18 eV and work of separation 0.37 J/m², with a bare ionisation energy of 3.83 eV for BaTiO₃ and K–O nearest across (its joined cell's furthest atom, of K, moved 0.34 Å)"], "bonding": "shortest distance across 2.73 Å (K–O, the film's atom first); contacts within 1.17 times their covalent radii and 0.7 Å of both atoms' shortest: K–O 7.8 per nm² at 2.73–3.13 Å, S–Ti 3.1 per nm² at 2.76–2.92 Å, K–Ti 4.7 per nm² at 2.97–3.28 Å", "structure": {"cell_A": [[7.952, 0.0, 0.0], [0.0, 8.076, 0.0], [0.0, 0.0, 53.76]], "symbols": "Ba O Ti O O Ba O Ti O O Ba O Ti O O Ba O Ti O O Ba O Ti O O Ba O Ti O O Ba O Ti O O Ba O Ti O O Ba O Ti O O Ba O Ti O O Ba O Ti O O Ba O Ti O O Ba O Ti O O Ba O Ti O O Ba O Ti O O Ba O Ti O O Ba O Ti O O Ba O Ti O O Ba O Ti O O Ba O Ti O O K S Pt S K K S Pt S K K S Pt S K K S Pt S K K S Pt S K K S Pt S K K S Pt S K K S Pt S K K S Pt S K K S Pt S K K S Pt S K K S Pt S K", "substrate_atoms": 100, "positions_from_the_learned_potential_A": [[0.01, 0.02, 6.77], [1.98, 1.97, 6.72], [2.0, 2.07, 8.62], [1.99, 3.97, 8.63], [7.94, 1.98, 8.63], [0.0, 0.01, 10.67], [1.99, 1.97, 10.66], [1.99, 2.09, 12.63], [1.99, 3.95, 12.63], [0.0, 1.97, 12.63], [0.0, 0.01, 14.62], [1.99, 1.97, 14.62], [1.99, 2.09, 16.61], [1.99, 3.95, 16.61], [0.0, 1.97, 16.61], [0.0, 0.01, 18.6], [1.99, 1.97, 18.6], [2.04, 2.1, 20.52], [1.98, 3.94, 20.58], [7.91, 1.97, 20.59], [0.01, 0.0, 22.61], [1.93, 1.98, 22.53], [2.02, 2.11, 24.35], [1.95, 3.9, 24.59], [7.88, 1.88, 24.68], [0.01, 4.06, 6.77], [1.98, 6.01, 6.72], [2.0, 6.11, 8.62], [1.99, 8.01, 8.63], [7.94, 6.02, 8.63], [0.0, 4.05, 10.67], [1.99, 6.01, 10.66], [1.99, 6.13, 12.63], [1.99, 7.99, 12.63], [0.0, 6.01, 12.63], [0.0, 4.05, 14.62], [1.99, 6.01, 14.62], [1.99, 6.13, 16.61], [1.99, 7.99, 16.61], [0.0, 6.01, 16.61], [0.0, 4.05, 18.6], [1.99, 6.01, 18.6], [2.01, 6.14, 20.57], [1.98, 7.97, 20.59], [7.93, 6.0, 20.59], [0.02, 4.05, 22.65], [1.99, 6.0, 22.61], [2.1, 6.15, 24.53], [1.93, 7.95, 24.55], [7.87, 5.99, 24.6], [3.99, 0.02, 6.77], [5.96, 1.97, 6.72], [5.98, 2.07, 8.62], [5.96, 3.97, 8.63], [3.97, 1.98, 8.63], [3.98, 0.01, 10.67], [5.96, 1.97, 10.66], [5.96, 2.09, 12.63], [5.96, 3.95, 12.63], [3.98, 1.97, 12.63], [3.98, 0.01, 14.62], [5.96, 1.97, 14.62], [5.96, 2.09, 16.61], [5.96, 3.95, 16.61], [3.98, 1.97, 16.61], [3.98, 0.01, 18.6], [5.96, 1.97, 18.6], [6.03, 2.1, 20.58], [5.96, 3.93, 20.59], [3.93, 1.96, 20.59], [4.0, 0.02, 22.64], [5.95, 1.97, 22.63], [6.04, 2.07, 24.59], [5.91, 3.88, 24.63], [3.82, 1.93, 24.6], [3.99, 4.06, 6.77], [5.96, 6.01, 6.72], [5.98, 6.11, 8.62], [5.96, 8.01, 8.63], [3.97, 6.02, 8.63], [3.98, 4.05, 10.67], [5.96, 6.01, 10.66], [5.96, 6.13, 12.63], [5.96, 7.99, 12.63], [3.98, 6.01, 12.63], [3.98, 4.05, 14.62], [5.96, 6.01, 14.62], [5.96, 6.13, 16.61], [5.96, 7.99, 16.61], [3.98, 6.01, 16.61], [3.98, 4.05, 18.6], [5.96, 6.01, 18.6], [5.99, 6.13, 20.52], [5.95, 7.97, 20.59], [3.96, 6.0, 20.59], [4.0, 4.03, 22.62], [5.96, 5.98, 22.54], [6.03, 6.11, 24.37], [5.94, 7.9, 24.55], [3.96, 5.94, 24.57], [4.9, 2.09, 47.04], [4.48, 5.18, 46.63], [2.56, 4.42, 45.4], [3.26, 6.38, 44.2], [5.45, 4.16, 43.65], [2.12, 4.86, 41.56], [4.31, 2.64, 41.03], [5.01, 4.61, 39.83], [3.05, 3.89, 38.63], [5.24, 1.67, 38.09], [4.51, 5.11, 35.96], [6.71, 2.89, 35.42], [4.75, 2.17, 34.22], [5.45, 4.14, 33.02], [2.34, 4.62, 32.48], [4.35, 2.64, 30.39], [3.89, 5.83, 29.85], [7.23, 2.35, 28.71], [5.4, 1.64, 27.35], [4.64, 4.58, 26.9], [7.55, 4.78, 47.04], [7.13, 7.88, 46.63], [5.21, 7.11, 45.4], [5.91, 1.0, 44.2], [0.15, 6.85, 43.65], [4.77, 7.55, 41.56], [6.96, 5.33, 41.03], [7.66, 7.3, 39.83], [5.7, 6.58, 38.63], [7.89, 4.36, 38.09], [7.17, 7.8, 35.96], [1.41, 5.58, 35.42], [7.41, 4.86, 34.22], [0.15, 6.84, 33.02], [4.99, 7.31, 32.48], [6.94, 5.35, 30.36], [6.45, 0.35, 29.82], [1.9, 5.01, 28.76], [7.92, 4.31, 27.57], [7.67, 7.69, 26.7], [2.25, 7.47, 47.04], [1.83, 2.49, 46.63], [7.86, 1.73, 45.4], [0.61, 3.69, 44.2], [2.8, 1.46, 43.65], [7.42, 2.16, 41.56], [1.66, 8.02, 41.03], [2.36, 1.92, 39.83], [0.4, 1.2, 38.63], [2.59, 7.05, 38.09], [1.86, 2.42, 35.96], [4.06, 0.2, 35.42], [2.1, 7.56, 34.22], [2.8, 1.45, 33.02], [7.64, 1.93, 32.48], [1.63, 7.97, 30.37], [1.19, 3.06, 29.97], [4.57, 7.7, 28.51], [2.55, 6.87, 27.44], [2.31, 1.99, 27.3]], "relaxed_positions_A": [[0.01, 0.02, 6.77], [1.98, 1.97, 6.72], [2.0, 2.07, 8.62], [1.99, 3.97, 8.63], [7.94, 1.98, 8.63], [0.0, 0.01, 10.67], [1.99, 1.97, 10.66], [1.99, 2.09, 12.63], [1.99, 3.95, 12.63], [0.0, 1.97, 12.63], [0.0, 0.01, 14.62], [1.99, 1.97, 14.62], [1.99, 2.09, 16.61], [1.99, 3.95, 16.61], [0.0, 1.97, 16.61], [0.0, 0.01, 18.6], [1.99, 1.97, 18.6], [2.05, 2.11, 20.54], [1.97, 3.95, 20.58], [7.91, 1.97, 20.58], [0.01, 0.0, 22.62], [1.93, 1.98, 22.53], [2.02, 2.1, 24.36], [1.96, 3.89, 24.56], [7.87, 1.89, 24.66], [0.01, 4.06, 6.77], [1.98, 6.01, 6.72], [2.0, 6.11, 8.62], [1.99, 8.01, 8.63], [7.94, 6.02, 8.63], [0.0, 4.05, 10.67], [1.99, 6.01, 10.66], [1.99, 6.13, 12.63], [1.99, 7.99, 12.63], [0.0, 6.01, 12.63], [0.0, 4.05, 14.62], [1.99, 6.01, 14.62], [1.99, 6.13, 16.61], [1.99, 7.99, 16.61], [0.0, 6.01, 16.61], [0.0, 4.05, 18.6], [1.99, 6.01, 18.6], [2.05, 6.13, 20.6], [1.98, 7.98, 20.59], [7.91, 6.0, 20.59], [0.02, 4.05, 22.67], [1.98, 6.0, 22.6], [2.11, 6.17, 24.56], [1.94, 7.97, 24.52], [7.88, 6.01, 24.58], [3.99, 0.02, 6.77], [5.96, 1.97, 6.72], [5.98, 2.07, 8.62], [5.96, 3.97, 8.63], [3.97, 1.98, 8.63], [3.98, 0.01, 10.67], [5.96, 1.97, 10.66], [5.96, 2.09, 12.63], [5.96, 3.95, 12.63], [3.98, 1.97, 12.63], [3.98, 0.01, 14.62], [5.96, 1.97, 14.62], [5.96, 2.09, 16.61], [5.96, 3.95, 16.61], [3.98, 1.97, 16.61], [3.98, 0.01, 18.6], [5.96, 1.97, 18.6], [6.03, 2.1, 20.62], [5.95, 3.94, 20.59], [3.93, 1.97, 20.59], [4.0, 0.02, 22.64], [5.95, 1.96, 22.61], [6.04, 2.08, 24.63], [5.92, 3.89, 24.62], [3.83, 1.93, 24.56], [3.99, 4.06, 6.77], [5.96, 6.01, 6.72], [5.98, 6.11, 8.62], [5.96, 8.01, 8.63], [3.97, 6.02, 8.63], [3.98, 4.05, 10.67], [5.96, 6.01, 10.66], [5.96, 6.13, 12.63], [5.96, 7.99, 12.63], [3.98, 6.01, 12.63], [3.98, 4.05, 14.62], [5.96, 6.01, 14.62], [5.96, 6.13, 16.61], [5.96, 7.99, 16.61], [3.98, 6.01, 16.61], [3.98, 4.05, 18.6], [5.96, 6.01, 18.6], [6.02, 6.13, 20.54], [5.95, 7.97, 20.59], [3.94, 6.01, 20.59], [4.0, 4.03, 22.64], [5.96, 5.98, 22.55], [6.04, 6.12, 24.38], [5.94, 7.9, 24.55], [3.95, 5.96, 24.56], [4.9, 2.07, 47.04], [4.47, 5.17, 46.63], [2.55, 4.4, 45.4], [3.25, 6.37, 44.2], [5.45, 4.14, 43.65], [2.11, 4.84, 41.57], [4.3, 2.62, 41.03], [5.0, 4.59, 39.83], [3.05, 3.87, 38.63], [5.24, 1.65, 38.09], [4.51, 5.1, 35.96], [6.7, 2.88, 35.42], [4.75, 2.15, 34.22], [5.44, 4.13, 33.02], [2.33, 4.6, 32.49], [4.33, 2.63, 30.39], [3.88, 5.85, 29.81], [7.2, 2.35, 28.66], [5.39, 1.64, 27.27], [4.65, 4.6, 26.93], [7.55, 4.76, 47.04], [7.12, 7.86, 46.63], [5.2, 7.1, 45.4], [5.91, 0.98, 44.2], [0.14, 6.83, 43.65], [4.76, 7.53, 41.57], [6.96, 5.31, 41.03], [7.65, 7.28, 39.83], [5.7, 6.56, 38.63], [7.89, 4.34, 38.09], [7.16, 7.79, 35.96], [1.4, 5.57, 35.42], [7.4, 4.85, 34.22], [0.14, 6.82, 33.02], [4.99, 7.29, 32.49], [6.93, 5.33, 30.37], [6.42, 0.34, 29.76], [1.88, 5.02, 28.72], [7.91, 4.3, 27.52], [7.62, 7.65, 26.77], [2.25, 7.45, 47.04], [1.82, 2.47, 46.63], [7.85, 1.71, 45.4], [0.6, 3.67, 44.2], [2.8, 1.45, 43.65], [7.41, 2.15, 41.57], [1.65, 8.0, 41.03], [2.35, 1.9, 39.83], [0.39, 1.18, 38.63], [2.59, 7.04, 38.09], [1.86, 2.4, 35.96], [4.05, 0.18, 35.42], [2.1, 7.54, 34.22], [2.79, 1.44, 33.02], [7.64, 1.91, 32.49], [1.61, 7.96, 30.38], [1.15, 3.07, 29.95], [4.55, 7.7, 28.46], [2.52, 6.85, 27.37], [2.27, 1.97, 27.32]], "largest_force_eV_per_A": 0.065}, "run_times": ["structure search with the learned potential PET-MAD and D3 (160 atoms): 356 s on 16 vCPUs (AMD EPYC).", "r²SCAN+rVV10 potentials and edges of a bulk crystal in our DFT code, 2 runs (5 atoms): 7 to 10 s each on 16 vCPUs (Intel Xeon).", "HSE06 band edges of a bulk crystal in our DFT code, 2 runs (5 atoms): 14 to 16 s each on 16 vCPUs (Intel Xeon).", "r²SCAN+rVV10 relaxation of a slab in our DFT code, 5 runs (60 to 160 atoms): 37 to 600 s each on 16 vCPUs (AMD EPYC).", "r²SCAN+rVV10 single point of a slab in our DFT code, 5 runs (60 to 160 atoms): 54 to 675 s each on 16 vCPUs (AMD EPYC, Intel Xeon)."]}